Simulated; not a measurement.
{"property": "segregation of a dopant, solute or vacancy to a planar fault", "host": "InP", "host_structure": "zinc-blende", "fault": "intrinsic stacking fault on (1 1 1)", "guest": "Sc on a site of In, neutral", "series": ["Guests on sites of In at the intrinsic stacking fault on (1 1 1) in zinc-blende InP"], "definition": "A segregation energy is that of the cell with the guest at a site, less that with it at the reference, 13.3 Å from the fault's middle. A negative one means that the fault binds the guest. The record is for this charge alone, which needn't be the stable one.", "method": "r²SCAN in VASP 6.6.1, with plane waves and PAW, in a fixed periodic cell of 192 sites, in which the faults lie 27 Å apart and the guest 14.6 Å from its images. The learned potential PET-MAD, which knows no charge, relaxed 20 starts, with the guest or its neighbours pushed off each site. r²SCAN relaxed every atom, from each ideal site, shaken and without symmetry. It took the PAW files P, In and Sc_sv, and our own optimiser moved the atoms. Any Bader charges are critic2's, on VASP's grid, and any moments are within the PAW spheres. The plane waves had a cutoff of 350 eV, with Gaussian smearing of 0.01 eV, and energies are taken to zero width. The k-mesh was 2×2×1, shifted off Γ. Each final structure was run with and without spin, unless it had closed shells and a gap of over 0.4 eV, and the lower state kept. HSE06 and PBEsol repeated the main sites as single points on r²SCAN's structures, at 350 and 350 eV. The structures were scaled by 0.998 for PBEsol, which brings the pure host to that functional's own volume. HSE06 began from r²SCAN's spin, at the one k-point (¼, ¼, ¼) and with a coarser grid for the orbitals, and its energies add r²SCAN's change from those to its own mesh and grid. There is no spin–orbit coupling, and no vibration or temperature. Neighbours are listed out to 3.14 Å, or to 1.22 times the nearest one's distance if that is more. The clean fault's and the perfect crystal's values are from smaller cells, with their own meshes and cutoffs.", "known_errors": "No segregation energy has been checked against a measurement. Wider or longer cells moved ten guests' energies by 0.003 eV (3%) on average, and at most by 0.019. A search with about three times the starts, and harder shakes, changed one of 32 cases drawn at random by over 0.01 eV: an interstitial H, by 0.08. None of those guests had a lone pair. Any checks and tests that are quoted were made in another program, our DFT code, on like cells. On 33 cases in semiconductors, the two programs' segregation energies differed on average by 0.005 eV (2%) in r²SCAN and 0.004 (2%) in HSE06, and at most by 0.04 of 1.5 eV.", "segregation_energy_on_the_site_nearest_the_fault's_middle_eV": {"r2SCAN": -0.054, "HSE06": -0.053, "PBEsol": -0.059}, "agreement": "The methods agree on the sign. They span 0.006, or 11% of their mean size.", "sites": [{"height_ang": 0.43, "segregation_energy_eV": {"r2SCAN": -0.054, "HSE06": -0.053, "PBEsol": -0.059}, "r2SCAN": {"without_the_guest": {"stacking": "hexagonal", "neighbours_ang": "3 P at 2.576, 1 P at 2.581"}, "neighbours_ang": "4 P at 2.564", "move_off_the_site_ang": 0.02, "bader_charge_e": 1.7, "gap_on_a_mesh_that_misses_the_band_edges_eV": 1.84}}, {"height_ang": -3.01, "segregation_energy_eV": {"r2SCAN": -0.037, "HSE06": -0.035, "PBEsol": -0.043}, "r2SCAN": {"without_the_guest": {"stacking": "hexagonal", "neighbours_ang": "3 P at 2.576, 1 P at 2.581"}, "neighbours_ang": "1 P at 2.558, 3 P at 2.563", "move_off_the_site_ang": 0.01, "bader_charge_e": 1.7, "gap_on_a_mesh_that_misses_the_band_edges_eV": 1.82}}, {"height_ang": 3.87, "segregation_energy_eV": {"r2SCAN": -0.024}, "r2SCAN": {"without_the_guest": {"stacking": "cubic", "neighbours_ang": "4 P at 2.574"}, "neighbours_ang": "3 P at 2.561, 1 P at 2.570", "move_off_the_site_ang": 0.03, "bader_charge_e": 1.7, "gap_on_a_mesh_that_misses_the_band_edges_eV": 1.83}}, {"height_ang": 10.73, "segregation_energy_eV": {"r2SCAN": 0.0}, "r2SCAN": {"without_the_guest": {"stacking": "cubic", "neighbours_ang": "4 P at 2.575"}, "neighbours_ang": "4 P at 2.562", "move_off_the_site_ang": 0.0, "bader_charge_e": 1.7, "gap_on_a_mesh_that_misses_the_band_edges_eV": 1.81}}, {"height_ang": -13.32, "role": "the reference", "stands_at_eV": 0.0, "r2SCAN": {"without_the_guest": {"stacking": "cubic", "neighbours_ang": "4 P at 2.575"}, "neighbours_ang": "4 P at 2.561", "move_off_the_site_ang": 0.0, "bader_charge_e": 1.7, "gap_on_a_mesh_that_misses_the_band_edges_eV": 1.82}}], "change_in_the_fault's_energy_for_each_percent_of_those_sites_mJ_per_m2": {"about": "It's an estimate for dilute guests spread at random, with no segregation. One part sums the energies on the 3 atomic planes of In nearest the fault, and is uncertain by about 0.2, from the reference alone. The other is from the fault's own stress, as each per cent changes the lattice by −0%, taken as alike along all axes.", "r2SCAN": -1.2, "its_parts": {"from_the_sites": -1.2, "from_the_lattice": 0.0}}, "relaxation_volume_at_the_reference_from_the_cell's_pressure_r2SCAN_ang3": 0.0, "clean_fault_r2SCAN": {"energy_mJ_per_m2": 17.8, "expansion_along_the_normal_ang": 0.016, "volume_for_each_site_ang3": 26.3}, "perfect_crystal_r2SCAN": {"space_group": "F-43m (216)", "unstrained_cell_to_which_the_indices_refer": {"a_ang": 5.946, "b_ang": 5.946, "c_ang": 5.946, "alpha": 90.0, "beta": 90.0, "gamma": 90.0}, "bulk_modulus_at_fixed_shape_and_sites_GPa": 70, "unstrained_gap_on_its_own_denser_mesh_eV": 0.94}, "structures_r2SCAN": {"about": "The atoms are those nearest the guest, in Å from it, with z along the fault's normal.", "cell_ang": [[12.614, -7.283, 0.0], [0.0, 14.566, 0.0], [0.0, 0.0, 27.482]], "at_a_height_of_0.43_ang": ["Sc 0.000 0.000 0.000", "P 2.099 -1.212 -0.833", "P -2.100 -1.212 -0.832", "P 0.000 2.424 -0.834", "P -0.001 0.000 2.566", "In -2.111 -1.220 -3.414", "In 0.000 2.437 -3.414", "In 2.112 -1.220 -3.414", "In 2.100 3.649 0.021", "In 4.211 -0.007 0.021", "In -2.110 -3.644 0.020", "In 2.111 -3.644 0.020", "In -2.100 3.650 0.021", "In -4.212 -0.006 0.021", "In 0.000 2.420 3.460", "In 2.096 -1.209 3.459", "In -2.097 -1.210 3.460", "P 0.001 -0.001 -4.270"], "at_the_reference": ["Sc 0.000 0.000 0.000", "P 2.092 1.207 -0.850", "P 0.000 -2.415 -0.850", "P -2.092 1.208 -0.850", "P 0.000 0.000 2.563", "In 0.001 -2.434 -3.428", "In 2.109 1.217 -3.428", "In -2.109 1.218 -3.428", "In 2.108 3.640 0.000", "In 4.207 0.006 0.000", "In -2.099 -3.646 0.000", "In 2.099 -3.646 0.000", "In -4.207 0.005 0.000", "In -2.108 3.641 0.000", "In 2.099 -1.212 3.441", "In 0.000 2.424 3.442", "In -2.099 -1.212 3.442"]}, "run_times": ["r²SCAN relaxation of the perfect crystal, in VASP (2 atoms): 128 s on 16 vCPUs (AMD EPYC).", "r²SCAN relaxation of a fault, with single points of it and of the perfect crystal, in VASP (16 atoms): 157 s on 32 vCPUs (AMD EPYC).", "a search of a guest's sites and forms on the learned potential PET-MAD (192 atoms): 122 s on 16 vCPUs (AMD EPYC).", "r²SCAN runs of the wide cell without a guest, in VASP, 2 runs (192 atoms): 533 to 2,124 s each on 32 vCPUs (AMD EPYC, Intel Xeon).", "r²SCAN relaxation and single point of a guest at one site, in VASP, 5 runs (192 atoms): 915 to 2,032 s each on 32 vCPUs (AMD EPYC, Intel Xeon).", "HSE06 single points on r²SCAN's structures, in VASP, 3 runs (192 atoms): 3,174 to 3,647 s each on 32 vCPUs (AMD EPYC, Intel Xeon).", "PBEsol search for the perfect crystal's volume, in VASP (2 atoms): 20 s on 16 vCPUs (AMD EPYC).", "PBEsol single points on r²SCAN's structures, in VASP, 3 runs (192 atoms): 263 to 322 s each on 32 vCPUs (AMD EPYC)."]}